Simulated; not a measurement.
{"formula": "Mg3WN3", "space_group": "Cmcm", "property": "phonon spectrum", "method": {"name": "harmonic phonons by finite displacements in r²SCAN", "program": "The DFT code for the forces and phonopy 4.13 for the interpolation, with our own scripts for the force constants and sums", "known_error": "In our tests on crystals that r²SCAN makes metals without moments, the entropy at 298 K was typically 2% from the measured one and at worst 13% too low (13 crystals), the highest optical frequency at Γ, without any longitudinal shift, typically 4% and at worst 14% (14), and the zone's boundary wasn't tested."}, "notes": ["The force constants are from frozen waves at 6 distinct wavevectors, on a superlattice that is at least 8 Å across.", "The electrons are smeared by 0.15 eV, which weakens any anomaly that comes from the Fermi surface.", "On a superlattice under 10 Å across the displacements may be off by 5% or more, since it has few of the long waves on which they rest.", "The sums over the modes are given whether or not the crystal survives to each temperature, and leave out anharmonicity, thermal expansion and the electrons' part.", "The k-points can move a metal's low modes far: in our tests a denser mesh raised one by half in one metal, and made a large imaginary one real in another.", "An instability that the Fermi surface causes between the calculated wavevectors could be missed, as could a weak one to a uniform strain.", "The Debye temperature is that of a Debye spectrum with the same mean frequency, and can lie far from the usual one, which rests on the sound waves.", "The dispersion's lines are in the reciprocal axes of the conventional cell, and run from Γ up to the wave that doubles the primitive cell. A point with * is interpolated, which is least sure for the lowest branches, and can make a real mode imaginary. On a superlattice under 10 Å across, a low mode with * can be off by half or more, as one was in our test of HfVGe.", "Wavevectors q are in the reciprocal axes of the conventional cell.", "The values leave out spin–orbit coupling."], "caution": "Some of these results are doubtful; see the notes after them.", "structure": {"cell": {"a": 8.422, "b": 8.61, "c": 4.433}, "sites": [["Mg", "4c", 0, 0.1101, 0.25], ["Mg", "8g", 0.2496, 0.3731, 0.25], ["W", "4c", 0, 0.6295, 0.25], ["N", "4c", 0, 0.8576, 0.25], ["N", "8g", 0.2314, 0.6203, 0.25]], "relaxed_in": "r²SCAN", "starting_structure": "a guess, made by putting other elements into a known structure and scaling its cell"}, "values": {"has_imaginary_modes": false, "highest_frequency_cm-1": 812, "optical_frequencies_at_gamma_cm-1": [107, 114, 155, 168, 203, 204, 239, 262, 272, 274, 280, 281, 281, 283, 317, 343, 349, 358, 361, 364, 368, 375, 398, 427, 427, 451, 458, 461, 471, 496, 504, 518, 577, 583, 622, 626, 695, 750, 812], "frequencies_at_zone_boundary_cm-1": {"q = (1/2, 1/2, 0)": [82, 85, 91, 92, 136, 153, 180, 198, 233, 245, 250, 269, 275, 280, 280, 292, 316, 318, 339, 348, 353, 357, 373, 375, 383, 384, 420, 434, 448, 468, 477, 483, 495, 522, 560, 577, 608, 612, 634, 734, 771, 775], "q = (0, 0, 1/2)": [87, 87, 118, 118, 148, 148, 213, 213, 217, 217, 269, 269, 276, 276, 299, 299, 302, 302, 330, 330, 350, 350, 375, 375, 394, 394, 406, 406, 469, 469, 479, 479, 510, 510, 573, 573, 615, 615, 656, 656, 775, 775], "q = (1/2, 1/2, 1/2)": [99, 99, 129, 129, 137, 137, 216, 216, 242, 242, 264, 264, 275, 275, 292, 292, 310, 310, 338, 338, 348, 348, 384, 384, 390, 390, 418, 418, 446, 446, 483, 483, 515, 515, 572, 572, 622, 622, 691, 691, 759, 759], "q = (1, 0, 0)": [99, 109, 122, 128, 143, 154, 176, 203, 229, 240, 242, 259, 263, 299, 305, 309, 315, 323, 327, 330, 341, 347, 352, 362, 364, 392, 404, 451, 471, 474, 487, 504, 508, 510, 542, 576, 603, 620, 675, 712, 741, 788], "q = (1, 0, 1/2)": [117, 117, 140, 140, 142, 142, 234, 234, 248, 248, 266, 266, 278, 278, 301, 301, 305, 305, 327, 327, 347, 347, 372, 372, 412, 412, 413, 413, 416, 416, 501, 501, 540, 540, 608, 608, 616, 616, 665, 665, 761, 761]}, "dispersion_cm-1": {"(ζ, 0, 0)": {"ζ = 0": [0, 0, 0, 107, 114, 155, 168, 203, 204, 239, 262, 272, 274, 280, 281, 281, 283, 317, 343, 349, 358, 361, 364, 368, 375, 398, 427, 427, 451, 458, 461, 471, 496, 504, 518, 577, 583, 622, 626, 695, 750, 812], "ζ = 1/2*": [70, 95, 109, 118, 121, 157, 162, 206, 218, 248, 249, 254, 273, 282, 287, 300, 311, 336, 345, 348, 351, 357, 361, 371, 380, 401, 413, 439, 462, 463, 477, 487, 488, 528, 556, 570, 603, 611, 622, 744, 748, 798], "ζ = 1": [99, 109, 122, 128, 143, 154, 176, 203, 229, 240, 242, 259, 263, 299, 305, 309, 315, 323, 327, 330, 341, 347, 352, 362, 364, 392, 404, 451, 471, 474, 487, 504, 508, 510, 542, 576, 603, 620, 675, 712, 741, 788]}, "(0, ζ, 0)": {"ζ = 0": [0, 0, 0, 107, 114, 155, 168, 203, 204, 239, 262, 272, 274, 280, 281, 281, 283, 317, 343, 349, 358, 361, 364, 368, 375, 398, 427, 427, 451, 458, 461, 471, 496, 504, 518, 577, 583, 622, 626, 695, 750, 812], "ζ = 1/2*": [59, 86, 97, 105, 116, 154, 188, 208, 227, 230, 243, 256, 276, 279, 295, 298, 307, 312, 332, 345, 353, 355, 355, 374, 377, 379, 413, 443, 465, 466, 489, 493, 498, 510, 521, 576, 593, 619, 647, 698, 750, 801], "ζ = 1": [99, 109, 122, 128, 143, 154, 176, 203, 229, 240, 242, 259, 263, 299, 305, 309, 315, 323, 327, 330, 341, 347, 352, 362, 364, 392, 404, 451, 471, 474, 487, 504, 508, 510, 542, 576, 603, 620, 675, 712, 741, 788]}, "(0, 0, ζ)": {"ζ = 0": [0, 0, 0, 107, 114, 155, 168, 203, 204, 239, 262, 272, 274, 280, 281, 281, 283, 317, 343, 349, 358, 361, 364, 368, 375, 398, 427, 427, 451, 458, 461, 471, 496, 504, 518, 577, 583, 622, 626, 695, 750, 812], "ζ = 1/4*": [61, 72, 85, 117, 133, 145, 200, 202, 211, 233, 251, 266, 274, 279, 282, 287, 296, 313, 337, 349, 351, 352, 363, 378, 397, 398, 416, 428, 448, 462, 473, 477, 500, 514, 525, 595, 595, 620, 626, 685, 756, 800], "ζ = 1/2": [87, 87, 118, 118, 148, 148, 213, 213, 217, 217, 269, 269, 276, 276, 299, 299, 302, 302, 330, 330, 350, 350, 375, 375, 394, 394, 406, 406, 469, 469, 479, 479, 510, 510, 573, 573, 615, 615, 656, 656, 775, 775]}}, "density_of_states": {"bin_width_cm-1": 50, "percent_of_modes": [0, 3, 9, 2, 9, 13, 11, 12, 7, 8, 5, 4, 6, 2, 2, 4, 0]}, "mean_frequency_cm-1": 375, "mean_frequency_by_element_cm-1": {"Mg": 308, "W": 147, "N": 518}, "debye_temperature_of_the_mean_frequency_K": 720, "widest_gap_cm-1": 0, "zero_point_energy_meV_per_atom": 69.8, "vibrational_free_energy_meV_per_atom": {"50 K": 70, "100 K": 69, "200 K": 62, "298 K": 47, "600 K": -31, "1000 K": -191}, "vibrational_entropy_J_per_K_mol_atoms": {"50 K": 0.7, "100 K": 3.3, "200 K": 10.5, "298 K": 17.1, "600 K": 32.0, "1000 K": 44.1}, "isochoric_heat_capacity_J_per_K_mol_atoms": {"50 K": 1.9, "100 K": 6.3, "200 K": 14.4, "298 K": 18.8, "600 K": 23.0, "1000 K": 24.2}, "isochoric_specific_heat_at_298_K_J_per_g_K": 0.439, "mean_on_site_force_constant_N_per_m": {"Mg": 147, "W": 338, "N": 240}, "rms_displacement_along_one_axis_at_298_K_Å": {"Mg": 0.071, "W": 0.057, "N": 0.066}, "rms_displacement_along_one_axis_at_0_K_Å": {"Mg": 0.05, "W": 0.028, "N": 0.051}, "rms_displacement_by_axis_at_298_K_Å": {"Mg": {"a": 0.071, "b": 0.067, "c": 0.074}, "W": {"a": 0.05, "b": 0.06, "c": 0.061}, "N": {"a": 0.061, "b": 0.063, "c": 0.074}}}, "ground_state": {"method": "r²SCAN", "program": "dft", "energy_above_hull_meV_per_atom": 189, "magnetic_order": "none"}, "notes_on_the_results": {"notes": ["The zone's boundary is listed only where a wave doubles the cell. The softest mode there has 77% of its kinetic energy on W and 13% on Mg, and moves the atoms mostly along c.", "The spectrum has no gap wider than 6 cm⁻¹.", "It's calculated as a metal, without LO–TO splitting, so if the real crystal has a gap, the top of each band of modes may be too low.", "The remaining notes are on the crystal's structure and ground state.", "The crystal's relaxation moved far from the starting structure.", "The ground state's bands, in r²SCAN, touch or overlap only slightly, and that functional can close a real gap."]}, "run_times": {"this_property": ["r²SCAN single point (14 atoms, 360 k-points): 27 s on 4 vCPUs (AMD EPYC).", "r²SCAN single point, 58 runs: from 16 s (14 atoms, 360 k-points) to 87 s (28 atoms, 180 k-points) on 16 vCPUs (AMD EPYC), summing to 38 min.", "phonopy, phonon spectrum and thermal properties from given force constants (14 atoms): 2 s on 4 vCPUs (AMD EPYC).", "phonopy, phonon density of states from given force constants (14 atoms): 2 s on 4 vCPUs (AMD EPYC).", "phonopy, phonon dispersion from given force constants (14 atoms): 1 s on 4 vCPUs (AMD EPYC).", "Together these used 10 vCPU-hours."]}}